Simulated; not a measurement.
{"material": "Cmc2₁ K₂Se₃(100) on Pnna GeAsSe(001)", "family": "junctions of semiconductors and insulators", "design": {"substrate": "GeAsSe", "film": "K2Se3", "fit": 1}, "method": "One abrupt interface between two stoichiometric slabs in vacuum, at 0 K, with the film strained to the substrate. Indices are on the axes of each space group's standard setting. Each crystal was relaxed beforehand in r²SCAN+rVV10 in VASP. The learned potential PET-MAD ranked its faces and endings, and with D3 chose the arrangement, and but for magnetic metals and some other magnets set the film's thinning and inner displacements and each slab's far face, which DFT holds as they are. r²SCAN+rVV10 in our DFT code (PAW, 480 eV, dipole correction) relaxed up to 6 Å on each side of the interface, and the same atoms of each slab alone, for up to three pairs of endings. The values are those of the pair with the highest work of separation less the cost of its two cuts, which is the potential's less what the bare slabs gain in DFT. Band edges are those of the unstrained bulk crystals in HSE06, plus any spin–orbit shift from r²SCAN in VASP, lined up by the atoms' potentials in each slab's middle, and followed to the interface along any field there.", "check_against_measurements": {"summary": "The valence offsets were compared with published measurements on 103 pairs, whatever face was measured, and the conduction offsets on 40, many of them derived from measured gaps. They were 0.91 and 0.93 eV off (root mean square). Half of the valence offsets were within 0.38 eV, but 19 missed by over 1 eV, and the worst by 3.9 eV. Sorted afterwards, those with a face that is said to be made neutral by a partly filled plane, or with a warning of a field, did no better than predicting no change, and those with a gap of over 6 eV were about 1.2 eV off. The work and the dipole are unchecked. About a fifth of the library was added after this comparison: most of its magnets, ordered alloys and semimetals, every crystal of over 24 atoms, and those with Pr, Nd or a noble gas.", "properties": {"valence offset": {"bar": "missed, with a mean error in a change of 0.92 eV, against a bar of 0.35 and 1.76 for predicting no change", "least_change_taken_as_resolved": "0.95 eV"}, "conduction offset": {"bar": "missed, with a mean error in a change of 0.70 eV, against a bar of 0.35 and 1.42 for predicting no change", "least_change_taken_as_resolved": "0.95 eV"}}}, "warnings": ["Nothing tests how far the two crystals would react in time, or whether this interface could be grown. Other faces, endings or oxygen contents can give very different values."], "caution": "Some of these results are doubtful; see the notes after them.", "substrate": {"formula": "GeAsSe", "space_group": "Pnna", "lattice_lengths_A": [5.091, 10.189, 11.843], "face": "(001)", "cells_in_the_ending": 1, "outer_planes_before_relaxing": "As₂Se₂, Ge₃ at 1.6 Å, Ge at 1.8 Å", "on_the_relaxed_bare_face": "each element's outermost atom lies at a depth of 0.0 Å for Se, 0.3 Å for As and 1.5 Å for Ge", "hse06_gap_eV": 2.28, "r2scan_rvv10_gap_without_spin_orbit_coupling_eV": 1.83, "spin_orbit_coupling_included": true, "bare_ionisation_energy_eV": 6.04, "bare_electron_affinity_eV": 3.76}, "film": {"formula": "K2Se3", "space_group": "Cmc2_1", "lattice_lengths_A": [7.626, 10.361, 7.578], "face": "(100)", "cells_in_the_ending": 1, "outer_planes_before_relaxing": "Se₂, K₄Se₂ at 1.9 Å (the cut goes through a plane of Se₄, and leaves it partly filled, with Se₂)", "on_the_relaxed_bare_face": "each element's outermost atom lies at a depth of 0.0 Å for Se and 1.5 Å for K", "note": "The lattice lengths are the unstrained crystal's, and the bare levels the strained film's.", "hse06_gap_eV": 1.48, "r2scan_rvv10_gap_without_spin_orbit_coupling_eV": 0.92, "spin_orbit_coupling_included": true, "bare_ionisation_energy_eV": 5.67, "bare_electron_affinity_eV": 4.18}, "fit": "2 cells of K₂Se₃(100) on 3 of GeAsSe(001), with [010] along [010], in 155.6 Å² and 264 atoms; the film is strained by +0.8% and −1.7% in the plane and +0.6% along its normal", "values": {"valence_offset_eV": 0.4, "conduction_offset_eV": -0.39, "work_of_separation_J_per_m2": 0.18, "shortest_distance_across_A": 2.8, "interface_dipole_eV": 0.03, "alignment": "straddling (type I), with the lower conduction edge in K₂Se₃ and the higher valence edge in K₂Se₃"}, "standard_errors": {}, "definitions": {"valence_offset_eV": "The film's valence edge less the substrate's.", "conduction_offset_eV": "The film's conduction edge less the substrate's.", "work_of_separation_J_per_m2": "The energy to part the interface into two relaxed slabs, with the film still strained.", "shortest_distance_across_A": "The shortest distance between an atom of the substrate and one of the film.", "interface_dipole_eV": "How far joining raises the film's levels against the substrate's, from where a common vacuum level puts them."}, "search": ["the learned potential PET-MAD, with D3's dispersion, relaxed 32 placings, and has a work of separation of 0.20 J/m² for this one", "GeAsSe ends, before relaxing and in one cell of its face, in As₂Se₂, Ge₃ at 1.6 Å, Ge at 1.8 Å", "K₂Se₃ ends, before relaxing and in one cell of its face, in Se₂, K₄Se₂ at 1.9 Å (the cut goes through a plane of Se₄, and leaves it partly filled, with Se₂)"], "other_endings": [], "bonding": "shortest distance across 2.80 Å (Se–As, the film's atom first); contacts within 1.17 times their covalent radii and 0.7 Å of both atoms' shortest: none", "structure": {"cell_A": [[0.0, 10.189, 0.0], [-15.273, 0.0, 0.0], [0.0, 0.0, 60.48]], "symbols": "Se Se As As Ge Ge Ge Ge As As Se Se Se Se As As Ge Ge Ge Ge As As Se Se Se Se As As Ge Ge Ge Ge As As Se Se Se Se As As Ge Ge Ge Ge As As Se Se Se Se As As Ge Ge Ge Ge As As Se Se Se Se As As Ge Ge Ge Ge As As Se Se Se Se As As Ge Ge Ge Ge As As Se Se Se Se As As Ge Ge Ge Ge As As Se Se Se Se As As Ge Ge Ge Ge As As Se Se Se Se As As Ge Ge Ge Ge As As Se Se Se Se As As Ge Ge Ge Ge As As Se Se Se Se As As Ge Ge Ge Ge As As Se Se Se Se K K K K Se Se Se Se Se Se K K K K Se Se Se Se Se Se K K K K Se Se Se Se Se Se K K K K Se Se Se Se Se Se K K K K Se Se Se Se Se Se K K K K Se Se Se Se Se Se K K K K Se Se Se Se Se Se K K K K Se Se Se Se Se Se K K K K Se Se Se Se Se Se K K K K Se Se Se Se Se Se K K K K Se Se Se Se Se Se K K K K Se Se Se Se", "substrate_atoms": 144, "positions_from_the_learned_potential_A": [[-5.44, 1.58, 7.1], [-7.28, 8.61, 7.1], [-9.78, 5.96, 7.38], [-8.03, 4.23, 7.38], [-6.36, 10.19, 8.59], [-8.66, 7.64, 8.78], [-9.15, 2.56, 8.78], [-6.36, 5.1, 8.98], [-9.78, 9.31, 10.18], [-8.04, 0.88, 10.18], [-5.46, 3.49, 10.46], [-7.26, 6.7, 10.46], [-9.82, 6.69, 13.08], [-8.0, 3.5, 13.08], [-5.49, 0.87, 13.32], [-7.24, 9.32, 13.32], [-8.91, 5.09, 14.57], [-6.59, 2.55, 14.74], [-6.14, 7.64, 14.74], [-8.91, 0.0, 14.92], [-5.49, 4.22, 16.17], [-7.24, 5.97, 16.17], [-9.82, 8.6, 16.4], [-8.0, 1.59, 16.4], [-5.46, 1.59, 19.0], [-7.27, 8.6, 19.0], [-9.78, 5.97, 19.24], [-8.04, 4.22, 19.24], [-6.36, 0.0, 20.49], [-8.69, 7.64, 20.66], [-9.13, 2.55, 20.66], [-6.36, 5.09, 20.84], [-9.78, 9.32, 22.09], [-8.04, 0.87, 22.09], [-5.46, 3.5, 22.33], [-7.27, 6.69, 22.33], [-9.85, 6.62, 25.03], [-8.03, 3.5, 25.01], [-5.46, 0.93, 25.17], [-7.2, 9.36, 25.05], [-8.92, 5.06, 26.53], [-6.59, 2.56, 26.65], [-6.18, 7.62, 26.47], [-8.86, 10.17, 26.67], [-5.45, 4.24, 28.03], [-7.18, 6.0, 28.03], [-9.72, 8.67, 28.27], [-8.0, 1.51, 28.25], [-0.35, 1.58, 7.1], [-2.19, 8.61, 7.1], [-4.69, 5.96, 7.38], [-2.94, 4.23, 7.38], [-1.27, 10.19, 8.59], [-3.57, 7.64, 8.78], [-4.06, 2.56, 8.78], [-1.27, 5.1, 8.98], [-4.69, 9.31, 10.18], [-2.95, 0.88, 10.18], [-0.37, 3.49, 10.46], [-2.17, 6.7, 10.46], [-4.73, 6.69, 13.08], [-2.91, 3.5, 13.08], [-0.4, 0.87, 13.32], [-2.15, 9.32, 13.32], [-3.82, 5.09, 14.57], [-1.5, 2.55, 14.74], [-1.05, 7.64, 14.74], [-3.82, 0.0, 14.92], [-0.4, 4.22, 16.17], [-2.15, 5.97, 16.17], [-4.73, 8.6, 16.4], [-2.91, 1.59, 16.4], [-0.36, 1.59, 19.0], [-2.18, 8.6, 19.0], [-4.69, 5.97, 19.24], [-2.95, 4.22, 19.24], [-1.27, 0.0, 20.49], [-3.6, 7.64, 20.66], [-4.04, 2.55, 20.66], [-1.27, 5.09, 20.84], [-4.69, 9.32, 22.09], [-2.95, 0.87, 22.09], [-0.36, 3.5, 22.33], [-2.18, 6.69, 22.33], [-4.69, 6.69, 24.86], [-2.91, 3.44, 24.9], [-0.38, 0.82, 25.25], [-2.13, 9.28, 25.24], [-3.84, 5.07, 26.35], [-1.53, 2.52, 26.6], [-1.04, 7.62, 26.67], [-3.84, 0.0, 26.78], [-0.47, 4.24, 27.98], [-2.23, 5.95, 28.0], [-4.89, 8.64, 28.21], [-2.91, 1.56, 28.31], [-10.53, 1.58, 7.1], [-12.37, 8.61, 7.1], [-14.87, 5.96, 7.38], [-13.13, 4.23, 7.38], [-11.45, 10.19, 8.59], [-13.75, 7.64, 8.78], [-14.24, 2.56, 8.78], [-11.45, 5.1, 8.98], [-14.87, 9.31, 10.18], [-13.13, 0.88, 10.18], [-10.56, 3.49, 10.46], [-12.35, 6.7, 10.46], [-14.91, 6.69, 13.08], [-13.09, 3.5, 13.08], [-10.58, 0.87, 13.32], [-12.33, 9.32, 13.32], [-14.0, 5.09, 14.57], [-11.68, 2.55, 14.74], [-11.23, 7.64, 14.74], [-14.0, 0.0, 14.92], [-10.58, 4.22, 16.17], [-12.33, 5.97, 16.17], [-14.91, 8.6, 16.4], [-13.09, 1.59, 16.4], [-10.55, 1.59, 19.0], [-12.36, 8.6, 19.0], [-14.87, 5.97, 19.24], [-13.13, 4.22, 19.24], [-11.46, 0.0, 20.49], [-13.78, 7.64, 20.66], [-14.22, 2.55, 20.66], [-11.46, 5.09, 20.84], [-14.87, 9.32, 22.09], [-13.13, 0.87, 22.09], [-10.55, 3.5, 22.33], [-12.36, 6.69, 22.33], [-14.87, 6.7, 25.01], [-13.09, 3.48, 25.04], [-10.62, 0.87, 25.19], [-12.3, 9.26, 25.25], [-13.97, 5.11, 26.5], [-11.67, 2.51, 26.7], [-11.19, 7.63, 26.71], [-13.97, 10.13, 26.85], [-10.59, 4.18, 28.15], [-12.31, 5.96, 28.15], [-14.92, 8.57, 28.36], [-13.09, 1.52, 28.35], [-7.22, 8.62, 53.37], [-3.4, 2.59, 53.38], [-4.42, 4.88, 51.34], [-0.61, 6.31, 51.36], [-6.18, 1.37, 51.81], [-2.37, 9.82, 51.8], [-1.91, 2.83, 51.57], [-5.73, 8.35, 51.57], [-3.17, 2.15, 49.66], [-6.99, 9.05, 49.66], [-6.99, 3.87, 49.6], [-3.17, 7.32, 49.6], [-4.31, 9.86, 47.72], [-0.5, 1.34, 47.72], [-5.98, 6.61, 47.72], [-2.17, 4.59, 47.72], [-1.74, 7.77, 47.72], [-5.56, 3.43, 47.72], [-3.12, 7.22, 45.85], [-6.94, 3.97, 45.85], [-6.95, 9.07, 45.76], [-3.13, 2.12, 45.76], [-4.31, 4.76, 43.89], [-0.5, 6.43, 43.89], [-5.98, 1.52, 43.89], [-2.17, 9.68, 43.89], [-1.74, 2.67, 43.89], [-5.56, 8.52, 43.89], [-3.12, 2.13, 42.01], [-6.94, 9.07, 42.02], [-6.95, 3.98, 41.93], [-3.13, 7.22, 41.92], [-4.31, 9.86, 40.05], [-0.5, 1.34, 40.05], [-5.98, 6.61, 40.05], [-2.17, 4.59, 40.05], [-1.74, 7.77, 40.05], [-5.56, 3.43, 40.05], [-3.12, 7.22, 38.18], [-6.94, 3.97, 38.18], [-6.95, 9.07, 38.09], [-3.13, 2.12, 38.09], [-4.31, 4.76, 36.22], [-0.5, 6.43, 36.22], [-5.98, 1.52, 36.22], [-2.17, 9.68, 36.22], [-1.74, 2.67, 36.22], [-5.56, 8.52, 36.22], [-3.15, 2.26, 34.31], [-7.01, 8.96, 34.34], [-6.96, 3.97, 34.3], [-3.2, 7.23, 34.34], [-4.45, 10.04, 32.68], [-0.67, 1.23, 32.35], [-6.35, 6.56, 32.0], [-2.46, 4.81, 32.07], [-1.86, 7.99, 32.53], [-5.83, 3.34, 32.3], [-3.3, 7.91, 30.66], [-7.51, 3.68, 30.68], [-14.85, 8.62, 53.37], [-11.03, 2.59, 53.38], [-12.06, 4.88, 51.34], [-8.25, 6.31, 51.36], [-13.82, 1.37, 51.81], [-10.01, 9.82, 51.8], [-9.54, 2.83, 51.57], [-13.37, 8.35, 51.57], [-10.81, 2.15, 49.66], [-14.63, 9.05, 49.66], [-14.63, 3.87, 49.6], [-10.81, 7.32, 49.6], [-11.95, 9.86, 47.72], [-8.13, 1.34, 47.72], [-13.62, 6.61, 47.72], [-9.8, 4.59, 47.72], [-9.38, 7.77, 47.72], [-13.2, 3.43, 47.72], [-10.76, 7.22, 45.85], [-14.58, 3.97, 45.85], [-14.58, 9.07, 45.76], [-10.76, 2.12, 45.76], [-11.95, 4.76, 43.89], [-8.13, 6.43, 43.89], [-13.62, 1.52, 43.89], [-9.8, 9.68, 43.89], [-9.38, 2.67, 43.89], [-13.2, 8.52, 43.89], [-10.76, 2.13, 42.01], [-14.58, 9.07, 42.02], [-14.58, 3.98, 41.93], [-10.76, 7.22, 41.92], [-11.95, 9.86, 40.05], [-8.13, 1.34, 40.05], [-13.62, 6.61, 40.05], [-9.8, 4.59, 40.05], [-9.38, 7.77, 40.05], [-13.2, 3.43, 40.05], [-10.76, 7.22, 38.18], [-14.58, 3.97, 38.18], [-14.58, 9.07, 38.09], [-10.76, 2.12, 38.09], [-11.95, 4.76, 36.22], [-8.13, 6.43, 36.22], [-13.62, 1.52, 36.22], [-9.8, 9.68, 36.22], [-9.38, 2.67, 36.22], [-13.2, 8.52, 36.22], [-10.82, 2.15, 34.37], [-14.62, 9.03, 34.34], [-14.69, 3.94, 34.36], [-10.81, 7.28, 34.28], [-12.12, 9.94, 32.33], [-8.28, 1.16, 32.53], [-13.98, 6.45, 32.32], [-10.19, 4.61, 32.32], [-9.68, 7.83, 32.25], [-13.42, 3.26, 32.47], [-11.31, 7.13, 30.61], [-14.8, 3.77, 30.5]], "relaxed_positions_A": [[-5.44, 1.58, 7.1], [-7.28, 8.61, 7.1], [-9.78, 5.96, 7.38], [-8.03, 4.23, 7.38], [-6.36, 10.19, 8.59], [-8.66, 7.64, 8.78], [-9.15, 2.56, 8.78], [-6.36, 5.1, 8.98], [-9.78, 9.31, 10.18], [-8.04, 0.88, 10.18], [-5.46, 3.49, 10.46], [-7.26, 6.7, 10.46], [-9.82, 6.69, 13.08], [-8.0, 3.5, 13.08], [-5.49, 0.87, 13.32], [-7.24, 9.32, 13.32], [-8.91, 5.09, 14.57], [-6.59, 2.55, 14.74], [-6.14, 7.64, 14.74], [-8.91, 0.0, 14.92], [-5.49, 4.22, 16.17], [-7.24, 5.97, 16.17], [-9.82, 8.6, 16.4], [-8.0, 1.59, 16.4], [-5.46, 1.59, 19.0], [-7.27, 8.6, 19.0], [-9.78, 5.97, 19.24], [-8.04, 4.22, 19.24], [-6.36, 0.0, 20.49], [-8.69, 7.64, 20.66], [-9.13, 2.55, 20.66], [-6.36, 5.09, 20.84], [-9.78, 9.32, 22.09], [-8.04, 0.87, 22.09], [-5.46, 3.5, 22.33], [-7.27, 6.69, 22.33], [-9.86, 6.63, 25.02], [-8.02, 3.5, 25.01], [-5.46, 0.92, 25.17], [-7.2, 9.36, 25.05], [-8.93, 5.06, 26.52], [-6.57, 2.55, 26.64], [-6.18, 7.62, 26.45], [-8.87, 10.17, 26.67], [-5.45, 4.26, 28.0], [-7.19, 5.99, 28.01], [-9.71, 8.65, 28.26], [-7.99, 1.52, 28.25], [-0.35, 1.58, 7.1], [-2.19, 8.61, 7.1], [-4.69, 5.96, 7.38], [-2.94, 4.23, 7.38], [-1.27, 10.19, 8.59], [-3.57, 7.64, 8.78], [-4.06, 2.56, 8.78], [-1.27, 5.1, 8.98], [-4.69, 9.31, 10.18], [-2.95, 0.88, 10.18], [-0.37, 3.49, 10.46], [-2.17, 6.7, 10.46], [-4.73, 6.69, 13.08], [-2.91, 3.5, 13.08], [-0.4, 0.87, 13.32], [-2.15, 9.32, 13.32], [-3.82, 5.09, 14.57], [-1.5, 2.55, 14.74], [-1.05, 7.64, 14.74], [-3.82, 0.0, 14.92], [-0.4, 4.22, 16.17], [-2.15, 5.97, 16.17], [-4.73, 8.6, 16.4], [-2.91, 1.59, 16.4], [-0.36, 1.59, 19.0], [-2.18, 8.6, 19.0], [-4.69, 5.97, 19.24], [-2.95, 4.22, 19.24], [-1.27, 0.0, 20.49], [-3.6, 7.64, 20.66], [-4.04, 2.55, 20.66], [-1.27, 5.09, 20.84], [-4.69, 9.32, 22.09], [-2.95, 0.87, 22.09], [-0.36, 3.5, 22.33], [-2.18, 6.69, 22.33], [-4.7, 6.7, 24.83], [-2.91, 3.43, 24.89], [-0.38, 0.82, 25.23], [-2.14, 9.29, 25.22], [-3.84, 5.07, 26.31], [-1.52, 2.52, 26.59], [-1.06, 7.62, 26.65], [-3.84, -0.01, 26.78], [-0.47, 4.24, 27.98], [-2.22, 5.93, 27.97], [-4.89, 8.62, 28.2], [-2.91, 1.56, 28.29], [-10.53, 1.58, 7.1], [-12.37, 8.61, 7.1], [-14.87, 5.96, 7.38], [-13.13, 4.23, 7.38], [-11.45, 10.19, 8.59], [-13.75, 7.64, 8.78], [-14.24, 2.56, 8.78], [-11.45, 5.1, 8.98], [-14.87, 9.31, 10.18], [-13.13, 0.88, 10.18], [-10.56, 3.49, 10.46], [-12.35, 6.7, 10.46], [-14.91, 6.69, 13.08], [-13.09, 3.5, 13.08], [-10.58, 0.87, 13.32], [-12.33, 9.32, 13.32], [-14.0, 5.09, 14.57], [-11.68, 2.55, 14.74], [-11.23, 7.64, 14.74], [-14.0, 0.0, 14.92], [-10.58, 4.22, 16.17], [-12.33, 5.97, 16.17], [-14.91, 8.6, 16.4], [-13.09, 1.59, 16.4], [-10.55, 1.59, 19.0], [-12.36, 8.6, 19.0], [-14.87, 5.97, 19.24], [-13.13, 4.22, 19.24], [-11.46, 0.0, 20.49], [-13.78, 7.64, 20.66], [-14.22, 2.55, 20.66], [-11.46, 5.09, 20.84], [-14.87, 9.32, 22.09], [-13.13, 0.87, 22.09], [-10.55, 3.5, 22.33], [-12.36, 6.69, 22.33], [-14.89, 6.7, 24.99], [-13.08, 3.47, 25.02], [-10.62, 0.87, 25.18], [-12.31, 9.27, 25.25], [-13.97, 5.1, 26.47], [-11.67, 2.51, 26.69], [-11.2, 7.63, 26.71], [-13.98, 10.14, 26.85], [-10.59, 4.2, 28.14], [-12.32, 5.96, 28.13], [-14.93, 8.56, 28.34], [-13.1, 1.55, 28.33], [-7.21, 8.63, 53.37], [-3.39, 2.6, 53.37], [-4.42, 4.89, 51.33], [-0.6, 6.32, 51.35], [-6.18, 1.38, 51.8], [-2.36, 9.83, 51.79], [-1.9, 2.84, 51.56], [-5.73, 8.36, 51.56], [-3.16, 2.16, 49.65], [-6.98, 9.06, 49.65], [-6.99, 3.88, 49.6], [-3.17, 7.33, 49.59], [-4.31, 9.87, 47.71], [-0.49, 1.35, 47.71], [-5.98, 6.62, 47.71], [-2.16, 4.6, 47.71], [-1.73, 7.78, 47.71], [-5.56, 3.44, 47.71], [-3.12, 7.23, 45.84], [-6.94, 3.98, 45.84], [-6.94, 9.08, 45.75], [-3.12, 2.13, 45.75], [-4.31, 4.77, 43.88], [-0.49, 6.44, 43.88], [-5.98, 1.53, 43.88], [-2.16, 9.69, 43.88], [-1.73, 2.68, 43.88], [-5.56, 8.53, 43.88], [-3.12, 2.14, 42.0], [-6.94, 9.08, 42.01], [-6.94, 3.99, 41.92], [-3.12, 7.23, 41.92], [-4.31, 9.87, 40.04], [-0.49, 1.35, 40.04], [-5.98, 6.62, 40.04], [-2.16, 4.6, 40.04], [-1.73, 7.78, 40.04], [-5.56, 3.44, 40.05], [-3.12, 7.23, 38.17], [-6.94, 3.98, 38.17], [-6.94, 9.08, 38.08], [-3.12, 2.13, 38.08], [-4.31, 4.77, 36.21], [-0.49, 6.44, 36.21], [-5.98, 1.53, 36.21], [-2.16, 9.69, 36.21], [-1.73, 2.68, 36.21], [-5.56, 8.53, 36.21], [-3.18, 2.27, 34.32], [-7.03, 8.97, 34.35], [-6.98, 4.0, 34.29], [-3.22, 7.22, 34.35], [-4.44, 10.03, 32.69], [-0.66, 1.25, 32.4], [-6.31, 6.57, 32.01], [-2.45, 4.81, 32.06], [-1.84, 7.98, 32.56], [-5.83, 3.36, 32.32], [-3.28, 7.88, 30.69], [-7.51, 3.66, 30.68], [-14.85, 8.63, 53.37], [-11.03, 2.6, 53.37], [-12.05, 4.89, 51.33], [-8.24, 6.32, 51.35], [-13.81, 1.38, 51.8], [-10.0, 9.83, 51.79], [-9.54, 2.84, 51.56], [-13.37, 8.36, 51.56], [-10.8, 2.16, 49.65], [-14.62, 9.06, 49.65], [-14.62, 3.88, 49.6], [-10.8, 7.33, 49.59], [-11.94, 9.87, 47.71], [-8.13, 1.35, 47.71], [-13.62, 6.62, 47.71], [-9.8, 4.6, 47.71], [-9.37, 7.78, 47.71], [-13.19, 3.44, 47.71], [-10.75, 7.23, 45.84], [-14.58, 3.98, 45.84], [-14.58, 9.08, 45.75], [-10.76, 2.13, 45.75], [-11.94, 4.77, 43.88], [-8.13, 6.44, 43.88], [-13.62, 1.53, 43.88], [-9.8, 9.69, 43.88], [-9.37, 2.68, 43.88], [-13.19, 8.53, 43.88], [-10.75, 2.14, 42.0], [-14.58, 9.08, 42.01], [-14.58, 3.99, 41.92], [-10.76, 7.23, 41.92], [-11.94, 9.87, 40.04], [-8.13, 1.35, 40.04], [-13.62, 6.62, 40.04], [-9.8, 4.6, 40.04], [-9.37, 7.78, 40.04], [-13.19, 3.44, 40.05], [-10.75, 7.23, 38.17], [-14.58, 3.98, 38.17], [-14.58, 9.08, 38.08], [-10.76, 2.13, 38.08], [-11.94, 4.77, 36.21], [-8.13, 6.44, 36.21], [-13.62, 1.53, 36.21], [-9.8, 9.69, 36.21], [-9.37, 2.68, 36.21], [-13.19, 8.53, 36.21], [-10.84, 2.15, 34.38], [-14.65, 9.03, 34.36], [-14.71, 3.96, 34.36], [-10.83, 7.27, 34.3], [-12.13, 9.93, 32.37], [-8.28, 1.17, 32.55], [-13.98, 6.45, 32.32], [-10.17, 4.62, 32.34], [-9.67, 7.83, 32.3], [-13.38, 3.25, 32.51], [-11.3, 7.14, 30.66], [-14.78, 3.74, 30.57]], "largest_force_eV_per_A": 0.038}, "notes_on_the_results": {"warnings": ["K₂Se₃'s bare levels, and so the dipole, are those of its partly filled plane, and may be far from a real surface's. So may the line-up, where the crystals hardly bond."]}, "run_times": ["structure search with the learned potential PET-MAD and D3 (264 atoms): 597 s on 16 vCPUs (AMD EPYC).", "r²SCAN+rVV10 potentials and edges of a bulk crystal in our DFT code, 2 runs (10 to 24 atoms): 14 to 32 s each on 16 vCPUs (AMD EPYC, Intel Xeon).", "HSE06 band edges of a bulk crystal in our DFT code (24 atoms): 33 s on 60 vCPUs (Intel Xeon).", "HSE06 band edges of a bulk crystal in our DFT code (10 atoms): 18 s on 16 vCPUs (AMD EPYC).", "r²SCAN+rVV10 relaxation of a slab in our DFT code (264 atoms): 585 s on 60 vCPUs (Intel Xeon).", "r²SCAN+rVV10 single point of a slab in our DFT code (264 atoms): 304 s on 60 vCPUs (AMD EPYC).", "r²SCAN+rVV10 relaxation of a slab in our DFT code, 2 runs (120 to 144 atoms): 328 to 409 s each on 16 vCPUs (AMD EPYC, Intel Xeon).", "r²SCAN+rVV10 single point of a slab in our DFT code, 2 runs (120 to 144 atoms): 131 to 153 s each on 16 vCPUs (AMD EPYC).", "r²SCAN+rVV10 relaxation of a slab in our DFT code, with no result as it stopped with an error, 2 runs: 457 to 520 s each on 16 vCPUs (AMD EPYC).", "r²SCAN+rVV10 single point of a slab in our DFT code, with no result as it stopped with an error, 2 runs: 347 to 396 s each on 16 vCPUs (AMD EPYC)."]}